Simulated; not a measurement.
{"series": "Single impacts of Ar on bare TiN(100), along the normal, aimed at point 1 of an evenly scattered sequence", "what_changes": "the impact's energy", "about": "These values are gathered from the members' own records, and the series may have further members that aren't given here. A pair of members is compared in the methods that have both. The methods disagree on it if two put it in opposite orders, each by more than any stated margin, and it's otherwise too close to tell if one is within that margin. Signs are counted likewise. A percentage is null where the mean size is within the margin. Agreement between methods doesn't show that they're right.", "quantities": [{"quantity": "the share of its energy that the projectile takes away, in %", "methods_and_checks": ["Each value is from one trajectory of a neutral atom into a slab at rest, by Born–Oppenheimer dynamics in VASP in the functional that is named. It hasn't been checked against measurements. The periodic cells are small, which can change what leaves and the damage. Such cells were tested against much larger ones with Ar, on a learned potential. Where either cell lost an atom off its top, both lost as many in about 70%. The counts of broken bonds differed by 28% of their mean. Bonds are judged by distance."], "members": [{"member": "15 eV", "note": "In r²SCAN: The Ar is reflected, and keeps 3.96 eV (26.4% of its energy). Nothing else leaves within 205 fs. No bond is left broken or new.", "r²SCAN": 26.4}, {"member": "25 eV", "note": "In r²SCAN: The Ar is reflected, and keeps 3.09 eV (12.3% of its energy). Nothing else leaves within 302 fs. No bond is left broken or new.", "r²SCAN": 12.3}, {"member": "35 eV", "note": "In r²SCAN: The Ar is reflected, and keeps 4.23 eV (12.1% of its energy). Nothing else leaves within 437 fs. No bond is left broken or new.", "r²SCAN": 12.1}, {"member": "50 eV", "note": "In r²SCAN: The Ar is reflected, and keeps 7.13 eV (14.3% of its energy). Nothing else leaves within 370 fs. Once relaxed, atoms of the slab that have moved by over 1 Å: 2 N (the deepest began level with the host's top), of which 1 took a like atom's place. The furthest move is 2.95 Å. Bonds between its remaining atoms that are broken: 6 Ti–N. New ones: 3 Ti–N (2.03 to 2.23 Å).", "r²SCAN": 14.3}, {"member": "75 eV", "note": "In r²SCAN: The Ar is reflected, and keeps 5.90 eV (7.9% of its energy). Nothing else leaves within 702 fs. Once relaxed, atoms of the slab that have moved by over 1 Å: 2 N (the deepest began level with the host's top), of which 2 took a like atom's place. The furthest move is 2.99 Å. Bonds between its remaining atoms that are broken: 6 Ti–N. New ones: 6 Ti–N (2.11 to 2.18 Å). That is only a rearrangement, within 0.2 eV of the untouched slab's energy. Its own record lists a doubt.", "r²SCAN": 7.9}]}, {"quantity": "the projectile's greatest depth beneath the host's highest atom, in Å", "methods_and_checks": ["Each value is from one trajectory of a neutral atom into a slab at rest, by Born–Oppenheimer dynamics in VASP in the functional that is named. It hasn't been checked against measurements."], "members": [{"member": "15 eV", "r²SCAN": -1.01}, {"member": "25 eV", "r²SCAN": -0.67}, {"member": "35 eV", "r²SCAN": -0.3}, {"member": "50 eV", "r²SCAN": 0.62}, {"member": "75 eV", "note": "Its own record lists a doubt.", "r²SCAN": 1.29}]}, {"quantity": "the greatest kinetic energy of any of the slab's atoms, in eV", "methods_and_checks": ["Each value is from one trajectory of a neutral atom into a slab at rest, by Born–Oppenheimer dynamics in VASP in the functional that is named. It hasn't been checked against measurements."], "members": [{"member": "15 eV", "r²SCAN": 3.68}, {"member": "25 eV", "r²SCAN": 6.97}, {"member": "35 eV", "r²SCAN": 10.11}, {"member": "50 eV", "r²SCAN": 13.63}, {"member": "75 eV", "note": "Its own record lists a doubt.", "r²SCAN": 17.15}]}, {"quantity": "the potential energy at the step with the greatest force on the projectile, in eV", "methods_and_checks": ["Single points in VASP on structures from one r²SCAN trajectory for each member, counted from the slab at rest and the projectile far away. All the methods share those structures, and what an impact leaves is partly chance, so their agreement doesn't make a jump between members a trend. No such energy has been checked against a measurement."], "members": [{"member": "15 eV", "r²SCAN": 9.33, "r²SCAN+rVV10": 9.12, "PBEsol": 8.62, "RPBE": 10.01}, {"member": "25 eV", "r²SCAN": 13.83, "r²SCAN+rVV10": 13.61, "PBEsol": 12.86, "RPBE": 14.45}, {"member": "35 eV", "r²SCAN": 17.97, "r²SCAN+rVV10": 17.75, "PBEsol": 16.81, "RPBE": 18.56}, {"member": "50 eV", "r²SCAN": 23.13, "r²SCAN+rVV10": 22.91, "PBEsol": 21.78, "RPBE": 23.69}, {"member": "75 eV", "note": "Its own record lists a doubt.", "r²SCAN": 29.5, "r²SCAN+rVV10": 29.29, "PBEsol": 28.0, "RPBE": 30.08}], "agreement": {"margin": 0.2, "all methods": {"on_each_member's_sign": {"agree": 5, "disagree": 0}, "on_each_pair's_order": {"agree": 10, "disagree": 0}}, "r²SCAN+rVV10 against r²SCAN": {"on_each_member's_sign": {"agree": 5, "disagree": 0}, "on_each_pair's_order": {"agree": 10, "disagree": 0}, "mean_difference": -0.216, "mean_absolute_difference_as_percent_of_the_mean_size": 1.2, "mean_absolute_difference_in_changes_between_members_as_percent_of_their_mean_size": 0.1}, "PBEsol against r²SCAN": {"on_each_member's_sign": {"agree": 5, "disagree": 0}, "on_each_pair's_order": {"agree": 10, "disagree": 0}, "mean_difference": -1.14, "mean_absolute_difference_as_percent_of_the_mean_size": 6.1, "mean_absolute_difference_in_changes_between_members_as_percent_of_their_mean_size": 3.9}, "RPBE against r²SCAN": {"on_each_member's_sign": {"agree": 5, "disagree": 0}, "on_each_pair's_order": {"agree": 10, "disagree": 0}, "mean_difference": 0.606, "mean_absolute_difference_as_percent_of_the_mean_size": 3.2, "mean_absolute_difference_in_changes_between_members_as_percent_of_their_mean_size": 0.6}}}, {"quantity": "the lasting energy of the relaxed slab and of all that left it, in eV", "methods_and_checks": ["Single points in VASP on structures from one r²SCAN trajectory for each member, counted from the slab at rest and the projectile far away. All the methods share those structures, and what an impact leaves is partly chance, so their agreement doesn't make a jump between members a trend. No such energy has been checked against a measurement. The periodic cells are small, which can change what leaves and the damage. Such cells were tested against much larger ones with Ar, on a learned potential. Where either cell lost an atom off its top, both lost as many in about 70%. The counts of broken bonds differed by 28% of their mean. Bonds are judged by distance."], "members": [{"member": "15 eV", "note": "No bond is left broken or new."}, {"member": "25 eV", "note": "No bond is left broken or new."}, {"member": "35 eV", "note": "No bond is left broken or new."}, {"member": "50 eV", "note": "One k-point couples the damage to its periodic images, so each method's value includes +0.20 eV, by which a shifted 2×2 mesh changes r²SCAN's on the same structures.", "r²SCAN": 4.74, "r²SCAN+rVV10": 4.82, "PBEsol": 4.87, "RPBE": 4.36}, {"member": "75 eV", "note": "One k-point couples the damage to its periodic images, so each method's value includes +0.01 eV, by which a shifted 2×2 mesh changes r²SCAN's on the same structures. Its own record lists a doubt.", "r²SCAN": 0.01, "r²SCAN+rVV10": 0.01, "PBEsol": 0.0, "RPBE": 0.03}], "agreement": {"margin": 0.3, "all methods": {"on_each_member's_sign": {"agree": 1, "disagree": 0, "too_close_to_tell": 1}, "on_each_pair's_order": {"agree": 1, "disagree": 0}}, "r²SCAN+rVV10 against r²SCAN": {"on_each_member's_sign": {"agree": 1, "disagree": 0, "too_close_to_tell": 1}, "on_each_pair's_order": {"agree": 1, "disagree": 0}, "mean_difference": 0.04, "mean_absolute_difference_as_percent_of_the_mean_size": 1.7, "mean_absolute_difference_in_changes_between_members_as_percent_of_their_mean_size": 1.7}, "PBEsol against r²SCAN": {"on_each_member's_sign": {"agree": 1, "disagree": 0, "too_close_to_tell": 1}, "on_each_pair's_order": {"agree": 1, "disagree": 0}, "mean_difference": 0.06, "mean_absolute_difference_as_percent_of_the_mean_size": 2.9, "mean_absolute_difference_in_changes_between_members_as_percent_of_their_mean_size": 3.0}, "RPBE against r²SCAN": {"on_each_member's_sign": {"agree": 1, "disagree": 0, "too_close_to_tell": 1}, "on_each_pair's_order": {"agree": 1, "disagree": 0}, "mean_difference": -0.18, "mean_absolute_difference_as_percent_of_the_mean_size": 8.4, "mean_absolute_difference_in_changes_between_members_as_percent_of_their_mean_size": 8.5}}}]}